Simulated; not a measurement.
{"reaction": "Sn(CH3)4 + NH2 → Sn(CH2)(CH3)3 + NH3", "what": "Abstraction in the gas: NH2 takes H from C.", "about": "One reaction of two uncharged molecules in the gas. The first is a precursor for atomic layer or chemical vapour deposition, a fragment of one or the product of its earlier exchanges, and the other a co-reactant, etchant, by-product or radical that it may meet. Such reactions run where doses overlap, and are only analogues of those on a surface. The reaction was listed by rule, so the same pair may react faster in another way, and its molecules may never have been made. Each is taken as a monomer, though some, such as BH3 and many of Al's, dimerise. Formulas show which atoms are joined, and no multiple bonds.", "method": {"program": "PySCF 2.15.1, in Gaussian basis sets with density fitting. Elements beyond Kr have scalar-relativistic core potentials, and lighter ones no relativity.", "search": "The learned potential OrbMol-v2 searched each molecule's shapes, conformers and spins. It sought the path from random guesses with the bonds half made, and by drawing the free molecules together, and followed each saddle down on both sides. Isomers of one complex are taken to interconvert freely.", "structures": "The lowest few forms of each molecule and the lowest path's saddles were relaxed in ωB97X-D3(BJ), in def2-TZVP with def2-SVP on C and H. So were that path's intermediates, and the reactants' complex and the deepest one where the potential binds them by over 34 kJ/mol, in one whole spin. That functional also gave the harmonic vibrations (by finite differences), the dipoles, the Mayer bond orders and the Hirshfeld charges, whose free atoms are spherical, spin-restricted Hartree–Fock ones.", "energies": "Single points on those structures in def2-TZVPD, with no counterpoise correction. ωB97M-V is the main method, and each molecule has the spin that is lowest in it. Open shells are unrestricted, and so is a singlet saddle, pair's complex or molecule with a partly filled d shell, where ωB97X-D3(BJ) finds that lower. Those states were tested for stability only in that functional, from which the others start. The d⁰ molecules of Cr, Ru and Os were tested too, unless a doubt says otherwise, but are taken as open shells only where all four functionals prefer that by 8 kJ/mol or more, since exact exchange favours it. Other singlet molecules are restricted and untested. r²SCAN has no exact exchange, and usually puts barriers too low. Spin–orbit coupling is left out, but for the levels of free O, OH and halogen atoms, which are from separate first-order PBE0 runs in our DFT code.", "CCSD(T)": "On restricted Hartree–Fock orbitals with a frozen core, in def2-TZVPP, plus MP2's change on going to def2-QZVPP. It isn't extrapolated to a complete basis. Transition metals' outer s and p shells, and the d shells of Ga to Br and In to I, are correlated in these valence bases with no counterpoise correction, which overbinds their saddles and complexes (by up to 26 kJ/mol, or 39%, in a few tests in MP2).", "thermal_terms": "Ideal gases at 1 bar, of rigid rotors with unscaled harmonic vibrations, each in one conformer. The entropy of modes under about 100 cm⁻¹ is damped by Grimme's formula. All the methods share these terms.", "rates": "Transition-state theory from the free reactants over each saddle, with Eckart's tunnelling. That is in series with their meeting, as hard spheres 5 Å across, and with the products' parting, by detailed balance with such a meeting (or for a single product, with its falling apart at kT/h). They're forward rates, in the limit of high pressure, with any complex in a steady state. An error of 10 kJ/mol changes one eightfold at 300 °C. The shared entropies' error can be tenfold too, and isn't in the spread."}, "known_errors": ["Against measurements on small molecules, ωB97M-V missed three of our five marks. Its reaction enthalpies are off by 7 kJ/mol on average (8%) in 27 cases with no transition metal, which passed, and by 20 (24%) in 14 with one, which missed. Its 16 rates of abstraction are off threefold on average, which passed. Its 12 other rates are off twentyfold, and their changes between like cases by 106%, which missed. The worst are its only two of transition metals: Ti(NMe2)4 with NH3 is ten million times too slow, for no known reason, and Fe(CO)4 with H2, which changes spin, 20,000 times too fast. Its 20 activation energies are off by 7 kJ/mol (42%), which missed. In that order CCSD(T), which lacks that Ti case, is off by 6%, 16%, elevenfold, eightfold and 21%. Four more cases have no calculated rate. Nearly all the rates are of silanes and germanes, and none is of Mo, W, Ru, Rh or Ir, nor of an exchange between centres, a silylation, an addition to an oxo or a transfer of O.", "In 47 random cases with a rate, most of them small, a separate search from other random starts gave one over ten times higher in 1 (2%), by 300,000 times, and over ten times lower in 2.", "DFT refines only the potential's lowest saddle for a stage, unless that fails. "], "molecules": {"Sn(CH3)4": {"spin": "singlet", "reacting_bonds": ["C–H 1.10 Å, order 0.95"], "charges_e": ["Sn +0.52", "C -0.26"], "dipole_D": 0.0, "symmetry_number": 12}, "NH2": {"spin": "doublet", "dipole_D": 1.95, "symmetry_number": 2}, "Sn(CH2)(CH3)3": {"spin": "doublet", "charges_e": ["Sn +0.51"], "dipole_D": 0.2, "symmetry_number": 1}, "NH3": {"spin": "singlet", "reacting_bonds": ["N–H 1.01 Å, order 1.00"], "charges_e": ["N -0.33"], "dipole_D": 1.7, "symmetry_number": 3}}, "reaction_enthalpy_at_298_K_kJ_mol": {"ωB97M-V": -17.4, "PW6B95-D3(BJ)": -17.0, "PBE0-D3(BJ)": -18.4, "r²SCAN-D4": -20.1, "CCSD(T)": -19.1, "range": "3.1 kJ/mol, 17% of their mean size", "signs": "agree"}, "of_which_zero_point_kJ_mol": 3.6, "reaction_entropy_at_298_K_J_mol_K": 32.1, "ωB97M-V_reaction_free_energy_at_1_bar_kJ_mol": {"100 °C": -29.2, "200 °C": -32.3, "300 °C": -35.4, "400 °C": -38.5}, "paths": [{"whole_spin": "doublet", "tries": 224, "path": "The lowest found. A lower one may exist.", "stages": [{"saddle_between": "the reactants' complex and the products' complex, by descents on the potential, whose saddle is like this one", "imaginary_mode_cm-1": "1816i", "enthalpy_over_the_free_reactants_at_298_K_kJ_mol": {"ωB97M-V": 34.7, "PW6B95-D3(BJ)": 25.7, "PBE0-D3(BJ)": 18.4, "r²SCAN-D4": 12.5, "CCSD(T)": 34.7, "range": "22.2 kJ/mol, 88% of their mean size", "signs": "agree"}, "of_which_zero_point_kJ_mol": -2.1, "entropy_at_298_K_J_mol_K": -120.2, "parting": ["C–H 1.30 Å, order 0.56"], "forming": ["N–H 1.30 Å, order 0.52"], "charge_on_the_first_reactants_atoms_e": 0.06, "spin_on_them": 0.48, "structure_Å": "Sn 0.00 0.00 0.00; C 1.21 0.54 1.67; H 1.36 -0.34 2.31; H 2.20 0.90 1.33; H 0.74 1.34 2.26; C 0.96 -1.63 -0.99; H 2.01 -1.47 -1.29; H 1.00 -2.48 -0.02; H 0.40 -2.11 -1.80; C -1.91 -0.69 0.65; H -1.78 -1.57 1.30; H -2.43 0.10 1.23; H -2.54 -0.96 -0.20; C -0.22 1.66 -1.33; H 0.76 2.00 -1.69; H -0.83 1.38 -2.20; H -0.72 2.50 -0.82; N 1.09 -3.41 0.88; H 0.67 -4.19 0.37; H 2.10 -3.60 0.83"}]}], "rates": {"°C": [100, 200, 300, 400], "log10_rate_constant_cm3_per_molecule_and_s": {"ωB97M-V": [-16.6, -15.9, -15.3, -14.9], "PW6B95-D3(BJ)": [-15.4, -14.9, -14.5, -14.2], "PBE0-D3(BJ)": [-14.5, -14.1, -13.8, -13.6], "r²SCAN-D4": [-13.8, -13.5, -13.3, -13.1], "CCSD(T)": [-16.6, -15.9, -15.3, -14.8], "range": [2.8, 2.4, 2.0, 1.8]}, "ωB97M-V_log10_chance_per_collision": [-7.4, -6.7, -6.2, -5.7], "ωB97M-V_limited_at_300_°C_by": "a saddle", "ωB97M-V_tunnelling_factor_at_the_highest_saddle": [10.0, 4.0, 2.6, 2.0]}, "run_times": ["search over shapes, conformers and spins, with the learned potential OrbMol-v2, 4 runs (3 to 17 atoms): 9 to 54 s each on 4 vCPUs (AMD EPYC).", "ωB97X-D3(BJ) relaxations and vibrations, and single points in four functionals, in PySCF, 2 runs (16 to 17 atoms): 384 to 560 s each on 8 vCPUs (AMD EPYC).", "ωB97X-D3(BJ) relaxations and vibrations, and single points in four functionals, in PySCF, 2 runs (3 to 4 atoms): 12 to 16 s each on 4 vCPUs (AMD EPYC).", "search for a reaction's path, with the learned potential OrbMol-v2, 2 runs (20 atoms): 347 to 412 s each on 16 vCPUs (AMD EPYC, Intel Xeon).", "ωB97X-D3(BJ) saddle search and vibrations, and single points in four functionals, in PySCF (20 atoms): 809 s on 8 vCPUs (AMD EPYC).", "CCSD(T) in a triple-zeta basis, and MP2 in that and a quadruple-zeta one, in PySCF, 2 runs (16 to 20 atoms): 8,957 to 10,534 s each on 32 vCPUs (AMD EPYC, Intel Xeon).", "CCSD(T) in a triple-zeta basis, and MP2 in that and a quadruple-zeta one, in PySCF (17 atoms): 1,463 s on 16 vCPUs (AMD EPYC).", "CCSD(T) in a triple-zeta basis, and MP2 in that and a quadruple-zeta one, in PySCF, 2 runs (3 to 4 atoms): 8 to 11 s each on 4 vCPUs (AMD EPYC)."]}